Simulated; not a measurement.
{"series": "Pairs of Lu on a site of Hf with a defect on a site of O in monoclinic HfO2, at the charge +3", "what_changes": "the partner", "about": "These values are gathered from the members' own records, and the series may have further members that aren't given here. A pair of members is compared in the methods that have both. The methods disagree on it if two put it in opposite orders, each by more than any stated margin, and it's otherwise too close to tell if one is within that margin. Signs are counted likewise. A percentage is null where the mean size is within the margin. Agreement between methods doesn't show that they're right.", "quantities": [{"quantity": "the relaxation volume with the Fermi level tied to the conduction band's edge, in Å³", "methods_and_checks": ["Plane-wave PAW DFT, from supercells' stresses, with each method on its own lattice. Against measurements, and as a share of their mean size, HSE06 missed the volumes of 12 dopants in Si, Ge, GaAs and diamond by 20% on average, the pressure shifts of 16 levels in Si, Ge, GaAs and InP by 19%, and the traceless dipoles of 6 defects in Si and diamond by 26%, with every clear sign right. Most of those levels' shifts are largely the band's own. No other host was checked, and so no oxide or nitride."], "members": [{"member": "C on a site of O", "HSE06": 9.7, "DD-r²SCAN": 11.4, "r²SCAN": 10.9}, {"member": "S on a site of O", "HSE06": 11.9, "DD-r²SCAN": 13.1, "r²SCAN": 12.7}], "agreement": {"margin": 0.7, "all methods": {"on_each_member's_sign": {"agree": 2, "disagree": 0}, "on_each_pair's_order": {"agree": 1, "disagree": 0}}, "DD-r²SCAN against HSE06": {"on_each_member's_sign": {"agree": 2, "disagree": 0}, "on_each_pair's_order": {"agree": 1, "disagree": 0}, "mean_difference": 1.45, "mean_absolute_difference_as_percent_of_the_mean_size": 13.4, "mean_absolute_difference_in_changes_between_members_as_percent_of_their_mean_size": 22.7}, "r²SCAN against HSE06": {"on_each_member's_sign": {"agree": 2, "disagree": 0}, "on_each_pair's_order": {"agree": 1, "disagree": 0}, "mean_difference": 1.0, "mean_absolute_difference_as_percent_of_the_mean_size": 9.3, "mean_absolute_difference_in_changes_between_members_as_percent_of_their_mean_size": 18.2}}}]}